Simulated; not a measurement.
{"formula": "KTaSiS5", "space_group": "P-1", "property": "elastic stiffness", "method": {"name": "r²SCAN, from the stresses under strains of about 1% with the atoms relaxed, at 0 K", "program": "dft", "known_error": "In our tests of r²SCAN on semiconductors and insulators without moments, the bulk modulus was typically 6% from the measured one (167 crystals), and the shear modulus 4%, mostly too high (57)."}, "notes": ["The constants are the independent ones, in Voigt's notation, with x along a and y in the plane of a and b.", "The first three moduli are a polycrystal's, as Hill's means of Reuss's and Voigt's bounds, and they give the sound speeds and the Debye temperature. The hydrostatic bulk modulus is a single crystal's, in the limit of zero pressure. The minimum conductivity is Cahill's estimate of what vibrations alone would carry in the same solid fully disordered, at high temperature, and isn't the crystal's.", "An elastically stable crystal can still have unstable vibrations.", "The values leave out spin–orbit coupling.", "The remaining notes are on the crystal's structure and ground state.", "The gap in r²SCAN is typically 20 to 30% too narrow, by our tests."], "caution": "Some of these results are doubtful; see the notes after them.", "values": {"bulk_modulus_GPa": 21.4, "shear_modulus_GPa": 12.7, "young_modulus_GPa": 31.8, "poisson_ratio": 0.25, "elastically_stable": true, "elastic_constants_GPa": {"C11": 85.7, "C12": 4.9, "C13": 11.9, "C22": 24.6, "C23": 19.4, "C33": 48.0, "C44": 19.5, "C55": 12.3, "C66": 6.9, "C14": -3.5, "C15": 1.7, "C16": -0.1, "C24": -6.2, "C25": 1.3, "C26": -2.6, "C34": -17.3, "C35": 0.2, "C36": 0.2, "C45": 1.3, "C46": -0.2, "C56": -2.0}, "density_g_per_cm3": 3.46, "hydrostatic_bulk_modulus_GPa": 17.1, "bulk_modulus_bounds_GPa": [17.1, 25.6], "shear_modulus_bounds_GPa": [9.5, 15.9], "universal_anisotropy_index": 3.8, "bulk_over_shear_modulus": 1.68, "young_moduli_along_x_y_z_GPa": [82.5, 15.7, 23.2], "linear_compressibilities_along_x_y_z_per_TPa": [8.95, 36.8, 12.8], "longitudinal_sound_speed_km_per_s": 3.33, "transverse_sound_speed_km_per_s": 1.92, "mean_sound_speed_km_per_s": 2.13, "debye_temperature_K": 218, "minimum_lattice_thermal_conductivity_W_per_m_K": 0.47}, "structure": {"cell": {"a": 6.957, "b": 7.034, "c": 8.919, "alpha": 69.5, "beta": 79.5, "gamma": 74.7}, "sites": [["K", "2i", 0.0803, 0.3628, 0.3107], ["Ta", "2i", 0.2603, 0.9725, 0.9946], ["Si", "2i", 0.485, 0.6975, 0.38], ["S", "2i", 0.0672, 0.7632, 0.9714], ["S", "2i", 0.2082, 0.8759, 0.2973], ["S", "2i", 0.2704, 0.1566, 0.6979], ["S", "2i", 0.4304, 0.2484, 0.0063], ["S", "2i", 0.4465, 0.6114, 0.6395]], "relaxed_in": "r²SCAN", "starting_structure": "a guess, made by putting other elements into another crystal's structure, and relaxing or resizing it with learned potentials"}, "ground_state": {"method": "r²SCAN", "program": "dft", "energy_above_hull_meV_per_atom": 0, "magnetic_order": "none"}, "notes_on_the_results": {"notes": ["The crystal is so anisotropic that its polycrystal's moduli are only a rough guide."]}, "run_times": {"this_property": ["r²SCAN relaxation in a fixed cell for the elastic constants, 13 runs (16 atoms, 60 k-points): from 11 s to 33 s (both of those: 6 steps) on 16 vCPUs, summing to 4.2 min."]}}